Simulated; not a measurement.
{"material": "R-3m MgCN₂(11-20) on Pmc2₁ AlInN₂(010) [wurtzite (10-10)]", "family": "junctions of semiconductors and insulators", "design": {"substrate": "AlInN2", "film": "MgCN2", "fit": 1}, "method": "One abrupt interface between two stoichiometric slabs in vacuum, at 0 K, with the film strained to the substrate. Indices are on the axes of each space group's standard setting. Each crystal was relaxed beforehand in r²SCAN+rVV10 in VASP. The learned potential PET-MAD ranked its faces and endings, and with D3 chose the arrangement, and but for magnetic metals and some other magnets set the film's thinning and inner displacements and each slab's far face, which DFT holds as they are. r²SCAN+rVV10 in our DFT code (PAW, 480 eV, dipole correction) relaxed up to 6 Å on each side of the interface, and the same atoms of each slab alone, for up to three pairs of endings. The values are those of the pair with the highest work of separation less the cost of its two cuts, which is the potential's less what the bare slabs gain in DFT. Band edges are those of the unstrained bulk crystals in HSE06, plus any spin–orbit shift from r²SCAN in VASP, lined up by the atoms' potentials in each slab's middle, and followed to the interface along any field there.", "check_against_measurements": {"summary": "The valence offsets were compared with published measurements on 103 pairs, whatever face was measured, and the conduction offsets on 40, many of them derived from measured gaps. They were 0.91 and 0.93 eV off (root mean square). Half of the valence offsets were within 0.38 eV, but 19 missed by over 1 eV, and the worst by 3.9 eV. Sorted afterwards, those with a face that is said to be made neutral by a partly filled plane, or with a warning of a field, did no better than predicting no change, and those with a gap of over 6 eV were about 1.2 eV off. The work and the dipole are unchecked. About a fifth of the library was added after this comparison: most of its magnets, ordered alloys and semimetals, every crystal of over 24 atoms, and those with Pr, Nd or a noble gas.", "properties": {"valence offset": {"bar": "missed, with a mean error in a change of 0.92 eV, against a bar of 0.35 and 1.76 for predicting no change", "least_change_taken_as_resolved": "0.95 eV"}, "conduction offset": {"bar": "missed, with a mean error in a change of 0.70 eV, against a bar of 0.35 and 1.42 for predicting no change", "least_change_taken_as_resolved": "0.95 eV"}}}, "known_limit": "Our DFT code often warns that a k-mesh, which is shifted off Γ, lacks the crystal's symmetry. For 107 bulk crystals with that warning, the HSE06 gaps were within 0.1 eV of VASP's. Its effect on the slabs is untested.", "warnings": ["Under this face, AlInN₂'s ordered cell has planes with unlike shares of In and Al, where a random alloy's are alike. So its bare levels and the values belong to this ordering and ending, and needn't be the alloy's.", "AlInN₂ is a small ordered cell, which stands for a crystal whose mixed atoms are usually disordered. Its gap and band edges may differ from a random one's by a few tenths of an eV.", "Nothing tests how far the two crystals would react in time, or whether this interface could be grown. Other faces, endings or oxygen contents can give very different values."], "substrate": {"formula": "AlInN2", "space_group": "Pmc2_1", "lattice_lengths_A": [3.288, 5.762, 5.368], "face": "(010)", "cells_in_the_ending": 1, "outer_planes_before_relaxing": "InN, AlN at 1.0 Å, AlN at 2.7 Å", "on_the_relaxed_bare_face": "each element's outermost atom lies at a depth of 0.0 Å for N, 0.1 Å for In and 0.8 Å for Al", "hse06_gap_eV": 2.51, "r2scan_rvv10_gap_without_spin_orbit_coupling_eV": 1.75, "spin_orbit_coupling_included": true, "bare_ionisation_energy_eV": 6.04, "bare_electron_affinity_eV": 3.53}, "film": {"formula": "MgCN2", "space_group": "R-3m", "lattice_lengths_A": [3.243, 3.243, 14.116], "face": "(11-20)", "cells_in_the_ending": 1, "outer_planes_before_relaxing": "MgCN₂, MgCN₂ at 1.6 Å", "on_the_relaxed_bare_face": "each element's outermost atom lies at a depth of 0.0 Å for C, 0.0 Å for N and 0.2 Å for Mg", "note": "The lattice lengths are the unstrained crystal's, and the bare levels the strained film's.", "hse06_gap_eV": 5.03, "r2scan_rvv10_gap_without_spin_orbit_coupling_eV": 4.21, "spin_orbit_coupling_included": false, "bare_ionisation_energy_eV": 5.96, "bare_electron_affinity_eV": 0.93}, "fit": "2 cells of MgCN₂(11-20) on 3 of AlInN₂(010), with [2-201] along [10-1], in 53.0 Å² and 192 atoms; the film is strained by +4.7% and −4.3% in the plane and +0.1% along its normal", "values": {"valence_offset_eV": -0.77, "conduction_offset_eV": 1.74, "work_of_separation_J_per_m2": 1.78, "shortest_distance_across_A": 2.1, "interface_dipole_eV": -0.85, "alignment": "straddling (type I), with the lower conduction edge in AlInN₂ and the higher valence edge in AlInN₂"}, "standard_errors": {}, "definitions": {"valence_offset_eV": "The film's valence edge less the substrate's.", "conduction_offset_eV": "The film's conduction edge less the substrate's.", "work_of_separation_J_per_m2": "The energy to part the interface into two relaxed slabs, with the film still strained.", "shortest_distance_across_A": "The shortest distance between an atom of the substrate and one of the film.", "interface_dipole_eV": "How far joining raises the film's levels against the substrate's, from where a common vacuum level puts them."}, "search": ["the learned potential PET-MAD, with D3's dispersion, relaxed 32 placings, and has a work of separation of 1.71 J/m² for this one", "AlInN₂ ends, before relaxing and in one cell of its face, in InN, AlN at 1.0 Å, AlN at 2.7 Å", "MgCN₂ ends, before relaxing and in one cell of its face, in MgCN₂, MgCN₂ at 1.6 Å", "AlInN₂'s indices are on its ordered cell's axes, and its (010) is the (10-10) face of its parent wurtzite"], "other_endings": [], "bonding": "shortest distance across 2.10 Å (Mg–N, the film's atom first); contacts within 1.17 times their covalent radii and 0.7 Å of both atoms' shortest: Mg–N 3.8 per nm² at 2.10 Å, N–In 3.8 per nm² at 2.34–2.44 Å, C–In 1.9 per nm² at 2.55 Å", "structure": {"cell_A": [[3.288, 5.368, 0.0], [-6.576, 5.368, 0.0], [0.0, 0.0, 56.0]], "symbols": "In N Al N N Al N In In N Al N N Al N In In N Al N N Al N In In N Al N N Al N In In N Al N N Al N In In N Al N N Al N In In N Al N N Al N In In N Al N N Al N In In N Al N N Al N In In N Al N N Al N In In N Al N N Al N In In N Al N N Al N In Mg C N N Mg C N N Mg C N N Mg C N N Mg C N N Mg C N N Mg C N N Mg C N N Mg C N N Mg C N N Mg C N N Mg C N N Mg C N N Mg C N N Mg C N N Mg C N N Mg C N N Mg C N N Mg C N N Mg C N N Mg C N N Mg C N N Mg C N N Mg C N N", "substrate_atoms": 96, "positions_from_the_learned_potential_A": [[-3.29, 10.54, 7.77], [-3.29, 8.5, 7.61], [-1.64, 8.03, 8.39], [-1.65, 6.15, 8.63], [-1.65, 8.84, 10.16], [-4.93, 5.35, 10.37], [-3.29, 5.88, 11.19], [-3.29, 8.06, 11.25], [-3.29, 10.73, 13.28], [-3.29, 8.55, 13.36], [-1.64, 8.04, 14.22], [-1.64, 6.16, 14.38], [-1.64, 8.85, 15.92], [-4.93, 5.36, 16.07], [-3.29, 5.87, 16.94], [-3.29, 8.05, 17.02], [-3.29, 10.73, 19.04], [-3.29, 8.55, 19.12], [-1.64, 8.04, 19.99], [-1.64, 6.16, 20.14], [-1.64, 8.85, 21.68], [-4.93, 5.36, 21.83], [-3.29, 5.87, 22.7], [-3.29, 8.05, 22.78], [-0.0, 0.01, 24.8], [-3.27, 8.56, 24.86], [-1.62, 8.03, 25.72], [-1.64, 6.15, 25.93], [-1.64, 8.81, 27.42], [-4.96, 5.32, 27.61], [-3.32, 5.8, 28.5], [-3.33, 7.91, 28.27], [-0.0, 5.17, 7.77], [-0.0, 3.13, 7.61], [-4.93, 8.03, 8.39], [-4.93, 6.15, 8.63], [1.64, 3.48, 10.16], [1.64, 5.35, 10.37], [-0.0, 0.51, 11.19], [-0.0, 2.69, 11.25], [-0.0, 5.36, 13.28], [-0.0, 3.18, 13.36], [-4.93, 8.04, 14.22], [-4.93, 6.16, 14.38], [1.64, 3.48, 15.92], [1.64, 5.36, 16.07], [-0.0, 0.5, 16.94], [-0.0, 2.68, 17.02], [-0.0, 5.36, 19.04], [-0.0, 3.18, 19.12], [-4.93, 8.04, 19.99], [-4.93, 6.16, 20.14], [1.64, 3.48, 21.68], [1.64, 5.36, 21.83], [-0.0, 0.5, 22.7], [-0.0, 2.68, 22.78], [-0.01, 5.38, 24.81], [-0.01, 3.2, 24.86], [-4.93, 8.05, 25.67], [-4.93, 6.17, 25.89], [1.64, 3.52, 27.36], [1.66, 5.4, 27.61], [0.0, 0.47, 28.45], [0.05, 2.55, 28.33], [-3.29, 5.17, 7.77], [-3.29, 3.13, 7.61], [-1.64, 2.66, 8.39], [1.64, 6.15, 8.63], [-1.65, 3.48, 10.16], [-1.64, 5.35, 10.37], [-0.0, 5.88, 11.19], [-3.29, 2.69, 11.25], [-3.29, 5.36, 13.28], [-3.29, 3.18, 13.36], [-1.64, 2.67, 14.22], [1.64, 6.16, 14.38], [-1.64, 3.48, 15.92], [-1.64, 5.36, 16.07], [-0.0, 5.87, 16.94], [-0.0, 8.05, 17.02], [-3.29, 5.36, 19.04], [-3.29, 3.18, 19.12], [-1.64, 2.67, 19.99], [1.64, 6.16, 20.14], [-1.64, 3.48, 21.68], [-1.64, 5.36, 21.83], [-0.0, 5.87, 22.7], [-0.0, 8.05, 22.78], [-3.28, 5.38, 24.81], [-3.28, 3.2, 24.86], [-1.66, 2.69, 25.74], [1.64, 6.18, 25.87], [-1.64, 3.49, 27.46], [-1.61, 5.36, 27.7], [0.03, 5.91, 28.54], [-3.28, 2.69, 28.56], [-3.27, 3.01, 48.14], [0.01, 0.33, 48.39], [-0.65, 6.43, 48.36], [2.32, 4.96, 48.36], [-4.09, 5.7, 46.85], [-2.45, 8.38, 46.73], [-1.4, 8.99, 46.72], [-3.51, 7.77, 46.72], [-3.28, 3.01, 45.08], [0.01, 0.33, 45.12], [-0.55, 6.26, 45.12], [2.21, 5.13, 45.12], [-4.1, 5.7, 43.49], [-2.46, 8.38, 43.49], [-1.36, 8.92, 43.49], [-3.56, 7.84, 43.49], [-3.28, 3.01, 41.87], [0.01, 0.33, 41.87], [-0.53, 6.24, 41.87], [2.19, 5.16, 41.87], [-4.1, 5.7, 40.25], [-2.46, 8.38, 40.25], [-1.36, 8.92, 40.25], [-3.56, 7.84, 40.24], [-3.28, 3.01, 38.62], [0.01, 0.33, 38.62], [-0.53, 6.24, 38.62], [2.19, 5.16, 38.62], [-4.1, 5.7, 37.0], [-2.46, 8.38, 37.0], [-1.36, 8.92, 37.0], [-3.56, 7.84, 37.0], [-3.27, 3.02, 35.4], [0.01, 0.33, 35.37], [-0.54, 6.24, 35.37], [2.21, 5.14, 35.37], [-4.11, 5.7, 33.75], [-2.46, 8.38, 33.76], [-1.38, 8.94, 33.77], [-3.55, 7.82, 33.75], [-3.26, 3.02, 32.22], [0.03, 0.33, 32.03], [-0.53, 6.26, 32.14], [2.22, 5.15, 32.06], [-3.95, 5.71, 30.51], [-2.31, 8.46, 30.64], [-1.21, 8.98, 30.56], [-3.41, 7.91, 30.62], [1.66, 3.01, 48.14], [-1.63, 5.7, 48.39], [-5.58, 6.43, 48.36], [-2.61, 4.96, 48.36], [0.84, 5.7, 46.85], [-0.81, 3.01, 46.73], [0.25, 3.62, 46.72], [-1.87, 2.41, 46.72], [1.66, 3.01, 45.08], [-1.64, 5.7, 45.12], [-5.48, 6.26, 45.12], [-2.72, 5.13, 45.12], [0.83, 5.7, 43.49], [-0.81, 3.01, 43.49], [0.29, 3.55, 43.49], [-1.92, 2.47, 43.49], [1.65, 3.01, 41.87], [-1.64, 5.7, 41.87], [-5.47, 6.24, 41.87], [-2.74, 5.16, 41.87], [0.83, 5.7, 40.25], [-0.81, 3.01, 40.25], [0.29, 3.55, 40.25], [-1.92, 2.47, 40.24], [1.65, 3.01, 38.62], [-1.64, 5.7, 38.62], [-5.47, 6.24, 38.62], [-2.74, 5.16, 38.62], [0.83, 5.7, 37.0], [-0.81, 3.01, 37.0], [0.29, 3.55, 37.0], [-1.92, 2.47, 37.0], [1.66, 3.01, 35.38], [-1.64, 5.7, 35.37], [-5.48, 6.26, 35.36], [-2.73, 5.15, 35.37], [0.86, 5.7, 33.75], [-0.79, 3.01, 33.77], [0.29, 3.57, 33.73], [-1.88, 2.46, 33.8], [1.68, 3.02, 32.1], [-1.62, 5.7, 32.16], [-5.45, 6.25, 32.03], [-2.7, 5.14, 32.16], [0.75, 5.66, 30.5], [-0.87, 2.99, 30.67], [0.22, 3.53, 30.55], [-1.94, 2.41, 30.67]], "relaxed_positions_A": [[-3.29, 10.54, 7.77], [-3.29, 8.5, 7.61], [-1.64, 8.03, 8.39], [-1.65, 6.15, 8.63], [-1.65, 8.84, 10.16], [-4.93, 5.35, 10.37], [-3.29, 5.88, 11.19], [-3.29, 8.06, 11.25], [-3.29, 10.73, 13.28], [-3.29, 8.55, 13.36], [-1.64, 8.04, 14.22], [-1.64, 6.16, 14.38], [-1.64, 8.85, 15.92], [-4.93, 5.36, 16.07], [-3.29, 5.87, 16.94], [-3.29, 8.05, 17.02], [-3.29, 10.73, 19.04], [-3.29, 8.55, 19.12], [-1.64, 8.04, 19.99], [-1.64, 6.16, 20.14], [-1.64, 8.85, 21.68], [-4.93, 5.36, 21.83], [-3.29, 5.87, 22.7], [-3.29, 8.05, 22.78], [-0.0, 0.01, 24.81], [-3.28, 8.55, 24.87], [-1.62, 8.03, 25.72], [-1.64, 6.16, 25.95], [-1.64, 8.81, 27.43], [-4.97, 5.32, 27.62], [-3.33, 5.79, 28.51], [-3.33, 7.9, 28.28], [-0.0, 5.17, 7.77], [-0.0, 3.13, 7.61], [-4.93, 8.03, 8.39], [-4.93, 6.15, 8.63], [1.64, 3.48, 10.16], [1.64, 5.35, 10.37], [-0.0, 0.51, 11.19], [-0.0, 2.69, 11.25], [0.0, 5.36, 13.28], [0.0, 3.18, 13.36], [-4.93, 8.04, 14.22], [-4.93, 6.16, 14.38], [1.64, 3.48, 15.92], [1.64, 5.36, 16.07], [0.0, 0.5, 16.94], [0.0, 2.68, 17.02], [0.0, 5.36, 19.04], [0.0, 3.18, 19.12], [-4.93, 8.04, 19.99], [-4.93, 6.16, 20.14], [1.64, 3.48, 21.68], [1.64, 5.36, 21.83], [0.0, 0.5, 22.7], [0.0, 2.68, 22.78], [-0.01, 5.38, 24.82], [-0.01, 3.2, 24.87], [-4.94, 8.05, 25.68], [-4.93, 6.17, 25.9], [1.64, 3.52, 27.37], [1.65, 5.4, 27.62], [-0.0, 0.46, 28.48], [0.05, 2.55, 28.34], [-3.29, 5.17, 7.77], [-3.29, 3.13, 7.61], [-1.64, 2.66, 8.39], [1.64, 6.15, 8.63], [-1.65, 3.48, 10.16], [-1.64, 5.35, 10.37], [-0.0, 5.88, 11.19], [-3.29, 2.69, 11.25], [-3.29, 5.36, 13.28], [-3.29, 3.18, 13.36], [-1.64, 2.67, 14.22], [1.64, 6.16, 14.38], [-1.64, 3.48, 15.92], [-1.64, 5.36, 16.07], [0.0, 5.87, 16.94], [0.0, 8.05, 17.02], [-3.29, 5.36, 19.04], [-3.29, 3.18, 19.12], [-1.64, 2.67, 19.99], [1.64, 6.16, 20.14], [-1.64, 3.48, 21.68], [-1.64, 5.36, 21.83], [0.0, 5.87, 22.7], [0.0, 8.05, 22.78], [-3.28, 5.38, 24.82], [-3.29, 3.2, 24.87], [-1.66, 2.69, 25.74], [1.64, 6.18, 25.89], [-1.64, 3.48, 27.47], [-1.62, 5.36, 27.7], [0.03, 5.91, 28.55], [-3.28, 2.69, 28.56], [-3.27, 3.01, 48.15], [0.02, 0.33, 48.41], [-0.65, 6.43, 48.37], [2.32, 4.96, 48.37], [-4.09, 5.69, 46.86], [-2.45, 8.38, 46.74], [-1.4, 8.98, 46.73], [-3.51, 7.77, 46.73], [-3.27, 3.01, 45.09], [0.01, 0.33, 45.13], [-0.55, 6.26, 45.13], [2.21, 5.13, 45.13], [-4.1, 5.69, 43.5], [-2.46, 8.38, 43.5], [-1.36, 8.92, 43.5], [-3.56, 7.84, 43.5], [-3.28, 3.01, 41.88], [0.01, 0.33, 41.88], [-0.53, 6.23, 41.88], [2.2, 5.15, 41.88], [-4.1, 5.69, 40.26], [-2.46, 8.38, 40.26], [-1.36, 8.92, 40.26], [-3.56, 7.84, 40.26], [-3.28, 3.01, 38.64], [0.01, 0.33, 38.64], [-0.53, 6.23, 38.64], [2.2, 5.15, 38.64], [-4.1, 5.69, 37.01], [-2.46, 8.38, 37.01], [-1.36, 8.92, 37.01], [-3.56, 7.84, 37.01], [-3.28, 3.01, 35.4], [0.01, 0.33, 35.38], [-0.54, 6.24, 35.38], [2.21, 5.13, 35.39], [-4.11, 5.7, 33.75], [-2.46, 8.38, 33.77], [-1.37, 8.94, 33.77], [-3.55, 7.82, 33.76], [-3.25, 3.01, 32.21], [0.03, 0.33, 32.06], [-0.53, 6.26, 32.15], [2.23, 5.15, 32.09], [-3.96, 5.7, 30.51], [-2.31, 8.46, 30.64], [-1.21, 8.97, 30.55], [-3.41, 7.92, 30.62], [1.66, 3.01, 48.15], [-1.63, 5.69, 48.41], [-5.58, 6.43, 48.37], [-2.61, 4.96, 48.37], [0.84, 5.69, 46.86], [-0.81, 3.01, 46.74], [0.25, 3.62, 46.73], [-1.87, 2.4, 46.73], [1.66, 3.01, 45.09], [-1.64, 5.69, 45.13], [-5.48, 6.26, 45.13], [-2.72, 5.13, 45.13], [0.83, 5.69, 43.5], [-0.81, 3.01, 43.5], [0.29, 3.55, 43.5], [-1.91, 2.47, 43.5], [1.65, 3.01, 41.88], [-1.63, 5.69, 41.88], [-5.46, 6.23, 41.88], [-2.74, 5.15, 41.88], [0.83, 5.69, 40.26], [-0.81, 3.01, 40.26], [0.29, 3.55, 40.26], [-1.91, 2.47, 40.26], [1.65, 3.01, 38.64], [-1.63, 5.69, 38.64], [-5.46, 6.23, 38.64], [-2.74, 5.15, 38.64], [0.83, 5.69, 37.01], [-0.81, 3.01, 37.01], [0.29, 3.55, 37.01], [-1.91, 2.47, 37.01], [1.66, 3.01, 35.39], [-1.63, 5.69, 35.39], [-5.47, 6.25, 35.37], [-2.73, 5.15, 35.39], [0.86, 5.69, 33.76], [-0.79, 3.01, 33.78], [0.3, 3.57, 33.75], [-1.88, 2.45, 33.81], [1.67, 3.02, 32.11], [-1.61, 5.7, 32.17], [-5.44, 6.24, 32.04], [-2.7, 5.14, 32.16], [0.77, 5.66, 30.5], [-0.86, 2.99, 30.67], [0.24, 3.53, 30.56], [-1.94, 2.42, 30.66]], "largest_force_eV_per_A": 0.072}, "run_times": ["structure search with the learned potential PET-MAD and D3 (192 atoms): 513 s on 16 vCPUs (AMD EPYC).", "r²SCAN+rVV10 potentials and edges of a bulk crystal in our DFT code, 2 runs (4 to 8 atoms): 4 to 5 s each on 16 vCPUs (AMD EPYC).", "HSE06 band edges of a bulk crystal in our DFT code, 2 runs (4 to 8 atoms): 6 to 9 s each on 16 vCPUs (AMD EPYC).", "r²SCAN+rVV10 relaxation of a slab in our DFT code, 3 runs (96 to 192 atoms): 49 to 328 s each on 16 vCPUs (AMD EPYC, Intel Xeon).", "r²SCAN+rVV10 single point of a slab in our DFT code, 3 runs (96 to 192 atoms): 45 to 351 s each on 16 vCPUs (AMD EPYC)."]}